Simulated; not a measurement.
{"series": "Reactions of TaI5 in the gas: abstraction at Ta–I", "what_changes": "the other molecule", "about": "These values are gathered from the members' own records, and the series may have further members that aren't given here. A pair of members is compared in the methods that have both. The methods disagree on it if two put it in opposite orders, each by more than any stated margin, and it's otherwise too close to tell if one is within that margin. Signs are counted likewise. A percentage is null where the mean size is within the margin. Agreement between methods doesn't show that they're right.", "quantities": [{"quantity": "the reaction's enthalpy at 298 K, in kJ/mol", "methods_and_checks": ["Single points in def2-TZVPD in PySCF, on ωB97X-D3(BJ) structures (or in a few cases ωB97X-V's) that the learned potential OrbMol-v2 proposed, with harmonic thermal terms. Each is one reaction of free molecules in the gas, which was listed by rule, and the pair may react faster in another way. Against measurements on small molecules, ωB97M-V missed three of our five marks. Its reaction enthalpies are off by 7 kJ/mol on average (8%) in 27 cases with no transition metal, which passed, and by 20 (24%) in 14 with one, which missed. Its 16 rates of abstraction are off threefold on average, which passed. Its 12 other rates are off twentyfold, and their changes between like cases by 106%, which missed. The worst are its only two of transition metals: Ti(NMe2)4 with NH3 is ten million times too slow, for no known reason, and Fe(CO)4 with H2, which changes spin, 20,000 times too fast. Its 20 activation energies are off by 7 kJ/mol (42%), which missed. In that order CCSD(T), which lacks that Ti case, is off by 6%, 16%, elevenfold, eightfold and 21%. Four more cases have no calculated rate. Nearly all the rates are of silanes and germanes, and none is of Mo, W, Ru, Rh or Ir, nor of an exchange between centres, a silylation, an addition to an oxo or a transfer of O."], "members": [{"member": "TaI5 + CH3 → TaI4 + CH3I", "note": "Its own record has doubts.", "ωB97M-V": -80.3, "PW6B95-D3(BJ)": -50.9, "PBE0-D3(BJ)": -53.9, "r²SCAN-D4": -39.4}, {"member": "TaI5 + GeH3 → TaI4 + GeH3I", "note": "Its own record has doubts.", "ωB97M-V": -124.1, "PW6B95-D3(BJ)": -97.7, "PBE0-D3(BJ)": -102.7, "r²SCAN-D4": -96.5}, {"member": "TaI5 + H → TaI4 + HI", "note": "Its own record has doubts.", "ωB97M-V": -139.6, "PW6B95-D3(BJ)": -108.0, "PBE0-D3(BJ)": -108.7, "r²SCAN-D4": -113.1}, {"member": "TaI5 + SiCl3 → TaI4 + SiCl3I", "note": "Its own record has doubts.", "ωB97M-V": -150.6, "PW6B95-D3(BJ)": -111.4, "PBE0-D3(BJ)": -116.5, "r²SCAN-D4": -108.7}, {"member": "TaI5 + SiH3 → TaI4 + SiH3I", "note": "Its own record has doubts.", "ωB97M-V": -156.4, "PW6B95-D3(BJ)": -122.6, "PBE0-D3(BJ)": -125.0, "r²SCAN-D4": -118.3}], "agreement": {"margin": 4.0, "all methods": {"on_each_member's_sign": {"agree": 5, "disagree": 0}, "on_each_pair's_order": {"agree": 9, "disagree": 1}}, "PW6B95-D3(BJ) against ωB97M-V": {"on_each_member's_sign": {"agree": 5, "disagree": 0}, "on_each_pair's_order": {"agree": 9, "disagree": 0, "too_close_to_tell": 1}, "mean_difference": 32.1, "mean_absolute_difference_as_percent_of_the_mean_size": 24.6, "mean_absolute_difference_in_changes_between_members_as_percent_of_their_mean_size": 16.8}, "PBE0-D3(BJ) against ωB97M-V": {"on_each_member's_sign": {"agree": 5, "disagree": 0}, "on_each_pair's_order": {"agree": 10, "disagree": 0}, "mean_difference": 28.8, "mean_absolute_difference_as_percent_of_the_mean_size": 22.2, "mean_absolute_difference_in_changes_between_members_as_percent_of_their_mean_size": 17.0}, "r²SCAN-D4 against ωB97M-V": {"on_each_member's_sign": {"agree": 5, "disagree": 0}, "on_each_pair's_order": {"agree": 9, "disagree": 1}, "mean_difference": 35.0, "mean_absolute_difference_as_percent_of_the_mean_size": 26.9, "mean_absolute_difference_in_changes_between_members_as_percent_of_their_mean_size": 24.7}}}, {"quantity": "the enthalpy of the fastest path's highest saddle over the free reactants at 298 K, in kJ/mol", "methods_and_checks": ["Single points in def2-TZVPD in PySCF, on ωB97X-D3(BJ) structures (or in a few cases ωB97X-V's) that the learned potential OrbMol-v2 proposed, with harmonic thermal terms. Each is one reaction of free molecules in the gas, which was listed by rule, and the pair may react faster in another way. Against measurements on small molecules, ωB97M-V missed three of our five marks. Its reaction enthalpies are off by 7 kJ/mol on average (8%) in 27 cases with no transition metal, which passed, and by 20 (24%) in 14 with one, which missed. Its 16 rates of abstraction are off threefold on average, which passed. Its 12 other rates are off twentyfold, and their changes between like cases by 106%, which missed. The worst are its only two of transition metals: Ti(NMe2)4 with NH3 is ten million times too slow, for no known reason, and Fe(CO)4 with H2, which changes spin, 20,000 times too fast. Its 20 activation energies are off by 7 kJ/mol (42%), which missed. In that order CCSD(T), which lacks that Ti case, is off by 6%, 16%, elevenfold, eightfold and 21%. Four more cases have no calculated rate. Nearly all the rates are of silanes and germanes, and none is of Mo, W, Ru, Rh or Ir, nor of an exchange between centres, a silylation, an addition to an oxo or a transfer of O."], "members": [{"member": "TaI5 + CH3 → TaI4 + CH3I", "note": "Its own record has doubts.", "ωB97M-V": 8.2, "PW6B95-D3(BJ)": -3.3, "PBE0-D3(BJ)": -3.9, "r²SCAN-D4": -2.2}, {"member": "TaI5 + H → TaI4 + HI", "note": "Its own record has doubts.", "ωB97M-V": 2.9, "PW6B95-D3(BJ)": -7.6, "PBE0-D3(BJ)": -8.8, "r²SCAN-D4": -18.3}], "agreement": {"margin": 4.0, "all methods": {"on_each_member's_sign": {"agree": 0, "disagree": 0, "too_close_to_tell": 2}, "on_each_pair's_order": {"agree": 1, "disagree": 0}}, "PW6B95-D3(BJ) against ωB97M-V": {"on_each_member's_sign": {"agree": 0, "disagree": 0, "too_close_to_tell": 2}, "on_each_pair's_order": {"agree": 1, "disagree": 0}, "mean_difference": -11.0, "mean_absolute_difference_as_percent_of_the_mean_size": 198.2, "mean_absolute_difference_in_changes_between_members_as_percent_of_their_mean_size": 18.9}, "PBE0-D3(BJ) against ωB97M-V": {"on_each_member's_sign": {"agree": 0, "disagree": 0, "too_close_to_tell": 2}, "on_each_pair's_order": {"agree": 1, "disagree": 0}, "mean_difference": -11.9, "mean_absolute_difference_as_percent_of_the_mean_size": 214.4, "mean_absolute_difference_in_changes_between_members_as_percent_of_their_mean_size": 7.5}, "r²SCAN-D4 against ωB97M-V": {"on_each_member's_sign": {"agree": 0, "disagree": 0, "too_close_to_tell": 2}, "on_each_pair's_order": {"agree": 1, "disagree": 0}, "mean_difference": -15.8, "mean_absolute_difference_as_percent_of_the_mean_size": 284.7, "mean_absolute_difference_in_changes_between_members_as_percent_of_their_mean_size": 203.8}}}]}